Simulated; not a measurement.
{"material": "Fm-3m PrH₂(111) on Pnma SrY₂O₄(001)", "family": "metals on semiconductors and insulators", "design": {"substrate": "SrY2O4", "film": "PrH2", "fit": 1}, "method": "One abrupt interface between two stoichiometric slabs in vacuum, at 0 K, with the film strained to the substrate. Indices are on the axes of each space group's standard setting. Each crystal was relaxed beforehand in r²SCAN+rVV10 in VASP. The learned potential PET-MAD ranked its faces and endings, and with D3 chose the arrangement, and but for magnetic metals and some other magnets set the film's thinning and inner displacements and each slab's far face, which DFT holds as they are. r²SCAN+rVV10 in our DFT code (PAW, 480 eV, dipole correction) relaxed up to 6 Å on each side of the interface, and the same atoms of each slab alone, for up to three pairs of endings. The values are those of the pair with the highest work of separation less the cost of its two cuts, which is the potential's less what the bare slabs gain in DFT. Band edges are those of the unstrained bulk crystals in HSE06, plus any spin–orbit shift from r²SCAN in VASP, lined up by the atoms' potentials in each slab's middle, and followed to the interface along any field there.", "check_against_measurements": {"summary": "The barriers were compared with published measurements on 249 pairs, whatever face was measured and with a pair's two barriers related by its measured gap, and were 0.45 eV off for electrons and 0.53 for holes (root mean square), with the largest misses on wide gaps. Their differences between two substrates under one metal beat predicting none, though for electrons only narrowly without the gaps of over 5 eV, but those between two metals on one substrate didn't: they were 0.44 eV off against 0.38, though 70% of those measured at 0.2 eV or more had the right sign. The works were compared with those of 62 pairs, mostly from liquid drops on ceramics or glass and then raised by 28% (the median by which the solid metals' calculated surface energies exceed their liquids' measured surface tensions), and were 0.76 J/m² too high on average, most of all on nitrides, SiC and diamond, and their differences were worse than predicting none (1.04 against 0.54 J/m²). The dipole is unchecked. Where two metals' barriers were calculated to differ by 0.65 eV or more, the measured difference was typically a third of that, so a ranking of metals is the calculation's, and may not hold in real contacts. The 25 electron barriers that were calculated at 0.6 eV or less, with 1.5 eV or more for holes, were 0.5 eV too low on average. About a fifth of the library was added after this comparison: most of its magnets, ordered alloys and semimetals, every crystal of over 24 atoms, and those with Pr, Nd or a noble gas. Eleven electron barriers with those metals, seven of them Cr's, were then 0.77 eV off, or 0.43 without Cr on BN, which was 2.2 eV too low. Three more were stopped unfinished.", "properties": {"electron barrier": {"bar": "missed, with an error in a change of substrate of 0.63 eV, against a bar of 0.40 and 1.31 for predicting no change", "least_change_taken_as_resolved": "0.65 eV"}, "hole barrier": {"bar": "missed, with an error in a change of substrate of 0.80 eV, against a bar of 0.40 and 1.71 for predicting no change", "least_change_taken_as_resolved": "0.8 eV"}}, "failed": {"a barrier's change between two metals on one substrate": "an error of 0.44 eV, against a bar of 0.40 and 0.38 for predicting no change", "work of separation": "an error in a change of 1.04 J/m², against a bar of 0.45 and 0.54 for predicting no change"}}, "known_limit": "Against measurements of liquid metals on crystals with a gap, this method's works of separation did worse than predicting no change. They are those of ideal, clean faces, and can be many times the measured ones, above all on diamond, SiC and nitrides.", "warnings": ["The 4f electrons of Pr are held in the core, as for a trivalent atom, by pslibrary's PAW files with an added f projector that was set by agreement with VASP.", "Only those faces of SrY₂O₄ that have small cells were tried, so it may have one of lower energy.", "Nothing tests how far the two crystals would react in time, or whether this interface could be grown. Other faces, endings or oxygen contents can give very different values."], "caution": "Some of these results are doubtful; see the notes after them.", "substrate": {"formula": "SrY2O4", "space_group": "Pnma", "lattice_lengths_A": [10.03, 3.404, 11.889], "face": "(001)", "cells_in_the_ending": 1, "outer_planes_before_relaxing": "O, O at 0.5 Å, Sr at 0.8 Å, Y₂ at 1.3 Å", "on_the_relaxed_bare_face": "each element's outermost atom lies at a depth of 0.0 Å for O, 0.8 Å for Sr and 0.9 Å for Y", "hse06_gap_eV": 5.3, "r2scan_rvv10_gap_without_spin_orbit_coupling_eV": 4.25, "spin_orbit_coupling_included": true, "bare_ionisation_energy_eV": 6.36, "bare_electron_affinity_eV": 1.06}, "film": {"formula": "PrH2", "space_group": "Fm-3m", "lattice_lengths_A": [5.542, 5.542, 5.542], "face": "(111)", "cells_in_the_ending": 1, "outer_planes_before_relaxing": "H, Pr at 0.8 Å, H at 1.6 Å", "on_the_relaxed_bare_face": "each element's outermost atom lies at a depth of 0.0 Å for H and 0.9 Å for Pr", "note": "The lattice lengths are the unstrained crystal's, and the bare levels the strained film's.", "bare_work_function_eV": 2.82}, "fit": "5 cells of PrH₂(111) on 2 of SrY₂O₄(001), with [1-21] along [010], in 68.3 Å² and 172 atoms; the film is strained by +2.4% and +0.3% in the plane and −0.4% along its normal", "values": {"electron_barrier_eV": 0.68, "hole_barrier_eV": 4.62, "work_of_separation_J_per_m2": 0.92, "shortest_distance_across_A": 2.42, "interface_dipole_eV": 1.08}, "standard_errors": {}, "definitions": {"electron_barrier_eV": "The substrate's conduction edge less the Fermi level.", "hole_barrier_eV": "The Fermi level less the substrate's valence edge.", "work_of_separation_J_per_m2": "The energy to part the interface into two relaxed slabs, with the film still strained.", "shortest_distance_across_A": "The shortest distance between an atom of the substrate and one of the film.", "interface_dipole_eV": "How far joining raises the film's levels against the substrate's, from where a common vacuum level puts them."}, "search": ["the learned potential PET-MAD, with D3's dispersion, relaxed 32 placings, and has a work of separation of 1.17 J/m² for this one", "SrY₂O₄ ends, before relaxing and in one cell of its face, in O, O at 0.5 Å, Sr at 0.8 Å, Y₂ at 1.3 Å", "PrH₂ ends, before relaxing and in one cell of its face, in H, Pr at 0.8 Å, H at 1.6 Å", "the potential has no spin, and was given La in place of Pr"], "other_endings": [], "bonding": "shortest distance across 2.42 Å (H–Y, the film's atom first); contacts within 1.17 times their covalent radii and 0.7 Å of both atoms' shortest: H–Y 2.9 per nm² at 2.42–2.56 Å, H–Sr 1.5 per nm² at 2.44 Å, Pr–O 7.3 per nm² at 2.49–2.92 Å", "structure": {"cell_A": [[-6.808, 0.0, 0.0], [-3.404, -10.03, 0.0], [0.0, 0.0, 50.4]], "symbols": "O O Sr Y Y O O O O Y Y Sr O O O O Sr Y Y O O O O Y Y Sr O O O O Sr Y Y O O O O Y Y Sr O O O O Sr Y Y O O O O Y Y Sr O O O O Sr Y Y O O O O Y Y Sr O O O O Sr Y Y O O O O Y Y Sr O O O O Sr Y Y O O O O Y Y Sr O O O O Sr Y Y O O O O Y Y Sr O O H Pr H H Pr H H Pr H H Pr H H Pr H H Pr H H Pr H H Pr H H Pr H H Pr H H Pr H H Pr H H Pr H H Pr H H Pr H H Pr H H Pr H H Pr H H Pr H H Pr H", "substrate_atoms": 112, "positions_from_the_learned_potential_A": [[-2.55, -0.32, 7.47], [-4.25, -7.22, 8.06], [-5.96, -2.51, 8.22], [-5.96, -6.04, 8.61], [-4.25, -9.41, 8.4], [-4.26, -4.36, 8.7], [-4.26, -1.49, 9.73], [-5.96, -8.84, 10.09], [-5.96, -5.77, 10.75], [-5.96, -0.79, 11.16], [-4.26, -4.23, 11.15], [-4.26, -7.63, 11.54], [-5.96, -2.95, 11.95], [-4.25, -0.15, 12.4], [-4.25, -5.16, 13.19], [-5.96, -7.91, 13.68], [-4.25, -2.53, 13.98], [-4.25, -9.25, 14.44], [-5.96, -5.79, 14.45], [-5.96, -0.75, 14.84], [-5.96, -3.75, 15.53], [-4.25, -6.28, 16.0], [-4.25, -9.28, 16.69], [-4.25, -4.24, 17.08], [-5.96, -0.78, 17.1], [-5.96, -7.5, 17.55], [-4.25, -2.12, 17.85], [-5.96, -4.87, 18.34], [-5.96, -9.88, 19.14], [-4.25, -7.14, 19.62], [-5.96, -2.48, 19.93], [-5.96, -5.79, 20.38], [-4.25, -9.26, 20.4], [-4.25, -4.26, 20.79], [-4.25, -1.27, 21.48], [-5.96, -8.76, 21.94], [-5.96, -5.77, 22.63], [-5.96, -0.77, 23.03], [-4.25, -4.24, 23.04], [-4.25, -7.55, 23.49], [-5.96, -2.89, 23.8], [-4.25, -0.15, 24.28], [-4.25, -5.14, 25.09], [-5.96, -7.94, 25.63], [-4.25, -2.54, 25.84], [-4.28, -9.3, 26.31], [-5.94, -5.79, 26.28], [-5.98, -0.78, 26.75], [-5.93, -3.77, 27.44], [-4.22, -6.3, 27.86], [-4.29, -9.33, 28.73], [-4.22, -4.21, 28.96], [-6.0, -0.87, 28.93], [-5.96, -7.47, 29.25], [-4.33, -2.07, 29.71], [-5.88, -5.11, 30.14], [-5.96, -0.32, 7.47], [-7.66, -7.22, 8.06], [-2.55, -2.51, 8.22], [-2.55, -6.04, 8.61], [-7.66, -9.41, 8.4], [-7.66, -4.36, 8.7], [-0.85, -1.49, 9.73], [-9.36, -8.84, 10.09], [-2.55, -5.77, 10.75], [-2.55, -0.79, 11.16], [-7.66, -4.23, 11.15], [-7.66, -7.63, 11.54], [-2.55, -2.95, 11.95], [-0.85, -0.15, 12.4], [-7.66, -5.16, 13.19], [-9.36, -7.91, 13.68], [-7.66, -2.53, 13.98], [-7.66, -9.25, 14.44], [-2.55, -5.79, 14.45], [-2.55, -0.75, 14.84], [-2.55, -3.75, 15.53], [-7.66, -6.28, 16.0], [-7.66, -9.28, 16.69], [-7.66, -4.24, 17.08], [-2.55, -0.78, 17.1], [-2.55, -7.5, 17.55], [-0.85, -2.12, 17.85], [-2.55, -4.87, 18.34], [-9.36, -9.88, 19.14], [-7.66, -7.14, 19.62], [-2.55, -2.48, 19.93], [-2.55, -5.79, 20.38], [-7.66, -9.26, 20.4], [-7.66, -4.26, 20.79], [-0.85, -1.27, 21.48], [-9.36, -8.76, 21.94], [-2.55, -5.77, 22.63], [-2.55, -0.77, 23.03], [-7.66, -4.24, 23.04], [-7.66, -7.55, 23.49], [-2.55, -2.89, 23.8], [-0.85, -0.15, 24.28], [-7.65, -5.14, 25.1], [-9.38, -7.94, 25.62], [-7.66, -2.56, 25.85], [-7.66, -9.28, 26.32], [-2.55, -5.8, 26.29], [-2.55, -0.79, 26.78], [-2.54, -3.77, 27.46], [-7.68, -6.33, 27.85], [-7.67, -9.33, 28.62], [-7.61, -4.32, 28.91], [-2.56, -0.93, 29.0], [-2.58, -7.5, 29.25], [-0.84, -2.23, 29.62], [-2.53, -4.93, 30.38], [-7.0, -1.32, 42.93], [-4.71, -5.33, 42.03], [-5.84, -3.33, 41.29], [-4.71, -5.33, 39.68], [-5.83, -3.33, 38.83], [-6.95, -1.32, 37.99], [-5.79, -3.32, 36.36], [-6.93, -1.32, 35.54], [-4.68, -5.3, 34.7], [-6.95, -1.35, 33.03], [-4.61, -1.29, 32.28], [-5.77, -3.28, 32.14], [-3.59, -3.32, 42.93], [-8.12, -7.34, 42.03], [-2.43, -5.33, 41.29], [-8.11, -7.34, 39.68], [-2.43, -5.33, 38.83], [-3.54, -3.33, 37.99], [-2.43, -5.33, 36.37], [-3.5, -3.32, 35.53], [-8.08, -7.33, 34.88], [-3.49, -3.23, 33.03], [-1.28, -3.34, 32.12], [-2.35, -5.22, 33.24], [-3.59, -7.34, 42.93], [-4.71, -1.32, 42.03], [-9.24, -9.35, 41.29], [-4.71, -1.32, 39.68], [-9.23, -9.35, 38.83], [-3.54, -7.34, 37.99], [-9.25, -9.35, 36.4], [-3.58, -7.35, 35.6], [-4.65, -1.35, 34.69], [-3.57, -7.32, 33.16], [-8.07, -7.29, 32.6], [-9.24, -9.4, 31.15], [-7.0, -5.33, 42.93], [-4.71, -9.35, 42.03], [-5.84, -7.34, 41.29], [-4.71, -9.34, 39.68], [-5.83, -7.34, 38.83], [-6.95, -5.33, 37.99], [-5.85, -7.33, 36.4], [-6.93, -5.32, 35.57], [-4.67, -9.35, 34.77], [-6.86, -5.28, 33.08], [-4.61, -5.34, 32.24], [-5.84, -7.4, 31.65], [-7.0, -9.34, 42.93], [-1.31, -3.33, 42.03], [-2.43, -1.32, 41.29], [-1.3, -3.32, 39.68], [-2.43, -1.32, 38.83], [-6.95, -9.34, 37.99], [-2.41, -1.35, 36.38], [-6.95, -9.37, 35.58], [-1.21, -3.3, 34.58], [-6.95, -9.32, 33.16], [-4.63, -9.3, 32.42], [-2.39, -1.13, 31.44]], "relaxed_positions_A": [[-2.55, -0.32, 7.47], [-4.25, -7.22, 8.06], [-5.96, -2.51, 8.22], [-5.96, -6.04, 8.61], [-4.25, -9.41, 8.4], [-4.26, -4.36, 8.7], [-4.26, -1.49, 9.73], [-5.96, -8.84, 10.09], [-5.96, -5.77, 10.75], [-5.96, -0.79, 11.16], [-4.26, -4.23, 11.15], [-4.26, -7.63, 11.54], [-5.96, -2.95, 11.95], [-4.25, -0.15, 12.4], [-4.25, -5.16, 13.19], [-5.96, -7.91, 13.68], [-4.25, -2.53, 13.98], [-4.25, -9.25, 14.44], [-5.96, -5.79, 14.45], [-5.96, -0.75, 14.84], [-5.96, -3.75, 15.53], [-4.25, -6.28, 16.0], [-4.25, -9.28, 16.69], [-4.25, -4.24, 17.08], [-5.96, -0.78, 17.1], [-5.96, -7.5, 17.55], [-4.25, -2.12, 17.85], [-5.96, -4.87, 18.34], [-5.96, -9.88, 19.14], [-4.25, -7.14, 19.62], [-5.96, -2.48, 19.93], [-5.96, -5.79, 20.38], [-4.25, -9.26, 20.4], [-4.25, -4.26, 20.79], [-4.25, -1.27, 21.48], [-5.96, -8.76, 21.94], [-5.96, -5.77, 22.63], [-5.96, -0.77, 23.03], [-4.25, -4.24, 23.04], [-4.25, -7.55, 23.49], [-5.96, -2.89, 23.8], [-4.25, -0.15, 24.28], [-4.24, -5.18, 25.05], [-5.95, -7.93, 25.59], [-4.24, -2.54, 25.88], [-4.27, -9.28, 26.34], [-5.93, -5.79, 26.3], [-5.98, -0.78, 26.76], [-5.91, -3.78, 27.4], [-4.2, -6.3, 27.83], [-4.28, -9.3, 28.69], [-4.19, -4.21, 28.98], [-6.0, -0.85, 28.98], [-5.94, -7.47, 29.27], [-4.3, -2.07, 29.61], [-5.86, -5.15, 30.07], [-5.96, -0.32, 7.47], [-7.66, -7.22, 8.06], [-2.55, -2.51, 8.22], [-2.55, -6.04, 8.61], [-7.66, -9.41, 8.4], [-7.66, -4.36, 8.7], [-0.85, -1.49, 9.73], [-9.36, -8.84, 10.09], [-2.55, -5.77, 10.75], [-2.55, -0.79, 11.16], [-7.66, -4.23, 11.15], [-7.66, -7.63, 11.54], [-2.55, -2.95, 11.95], [-0.85, -0.15, 12.4], [-7.66, -5.16, 13.19], [-9.36, -7.91, 13.68], [-7.66, -2.53, 13.98], [-7.66, -9.25, 14.44], [-2.55, -5.79, 14.45], [-2.55, -0.75, 14.84], [-2.55, -3.75, 15.53], [-7.66, -6.28, 16.0], [-7.66, -9.28, 16.69], [-7.66, -4.24, 17.08], [-2.55, -0.78, 17.1], [-2.55, -7.5, 17.55], [-0.85, -2.12, 17.85], [-2.55, -4.87, 18.34], [-9.36, -9.88, 19.14], [-7.66, -7.14, 19.62], [-2.55, -2.48, 19.93], [-2.55, -5.79, 20.38], [-7.66, -9.26, 20.4], [-7.66, -4.26, 20.79], [-0.85, -1.27, 21.48], [-9.36, -8.76, 21.94], [-2.55, -5.77, 22.63], [-2.55, -0.77, 23.03], [-7.66, -4.24, 23.04], [-7.66, -7.55, 23.49], [-2.55, -2.89, 23.8], [-0.85, -0.15, 24.28], [-7.63, -5.17, 25.06], [-9.37, -7.94, 25.57], [-7.65, -2.55, 25.9], [-7.66, -9.27, 26.34], [-2.54, -5.79, 26.29], [-2.55, -0.78, 26.77], [-2.53, -3.8, 27.41], [-7.66, -6.31, 27.82], [-7.69, -9.3, 28.57], [-7.59, -4.32, 28.95], [-2.57, -0.87, 29.05], [-2.57, -7.49, 29.27], [-0.85, -2.2, 29.54], [-2.48, -4.91, 30.34], [-7.02, -1.28, 42.77], [-4.74, -5.3, 41.86], [-5.86, -3.29, 41.12], [-4.74, -5.3, 39.52], [-5.86, -3.29, 38.66], [-6.97, -1.29, 37.83], [-5.83, -3.29, 36.23], [-6.97, -1.29, 35.46], [-4.7, -5.28, 34.65], [-6.96, -1.3, 33.01], [-4.59, -1.26, 32.31], [-5.8, -3.2, 31.89], [-3.62, -3.29, 42.77], [-8.14, -7.31, 41.86], [-2.46, -5.3, 41.12], [-8.14, -7.3, 39.52], [-2.45, -5.3, 38.66], [-3.57, -3.29, 37.83], [-2.43, -5.3, 36.25], [-3.55, -3.28, 35.47], [-8.09, -7.3, 34.77], [-3.56, -3.22, 32.99], [-1.3, -3.26, 32.18], [-2.4, -5.2, 33.25], [-3.62, -7.3, 42.77], [-4.74, -1.29, 41.86], [-9.27, -9.31, 41.12], [-4.74, -1.28, 39.52], [-9.26, -9.31, 38.66], [-3.57, -7.3, 37.83], [-9.28, -9.31, 36.28], [-3.6, -7.33, 35.52], [-4.69, -1.31, 34.66], [-3.6, -7.31, 33.12], [-8.13, -7.29, 32.52], [-9.29, -9.46, 31.12], [-7.02, -5.3, 42.77], [-4.74, -9.31, 41.86], [-5.86, -7.31, 41.12], [-4.74, -9.31, 39.52], [-5.86, -7.31, 38.66], [-6.97, -5.3, 37.83], [-5.87, -7.31, 36.28], [-6.94, -5.29, 35.5], [-4.72, -9.3, 34.72], [-6.9, -5.27, 33.02], [-4.66, -5.32, 32.24], [-5.87, -7.35, 31.71], [-7.02, -9.31, 42.77], [-1.33, -3.29, 41.86], [-2.46, -1.29, 41.12], [-1.33, -3.29, 39.52], [-2.45, -1.29, 38.66], [-6.97, -9.31, 37.83], [-2.44, -1.3, 36.27], [-7.0, -9.34, 35.5], [-1.23, -3.28, 34.58], [-6.98, -9.25, 33.1], [-4.69, -9.24, 32.41], [-2.38, -1.11, 31.45]], "largest_force_eV_per_A": 0.062}, "notes_on_the_results": {"warnings": ["The slab of SrY₂O₄ carries a field, by which its levels are put 0.28 eV lower at the interface than in its middle. The values are less sure for that.", "The joined cell has rearranged, moving an atom of H in PrH₂ by 1.8 Å, and another search could end elsewhere."]}, "run_times": ["structure search with the learned potential PET-MAD and D3 (172 atoms): 439 s on 16 vCPUs (AMD EPYC).", "r²SCAN+rVV10 potentials and edges of a bulk crystal in our DFT code (28 atoms): 9 s on 16 vCPUs (AMD EPYC).", "HSE06 band edges of a bulk crystal in our DFT code (28 atoms): 7 s on 60 vCPUs (AMD EPYC).", "r²SCAN+rVV10 relaxation of a slab in our DFT code, 3 runs (60 to 172 atoms): 99 to 1,152 s each on 16 vCPUs (Intel Xeon).", "r²SCAN+rVV10 single point of a slab in our DFT code (172 atoms): 254 s on 60 vCPUs (Intel Xeon).", "r²SCAN+rVV10 single point of a slab in our DFT code, 2 runs (60 to 112 atoms): 59 to 227 s each on 16 vCPUs (Intel Xeon)."]}